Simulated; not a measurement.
{"formula": "TaRu3P2", "space_group": "Pmc2_1", "property": "plasma frequency and Fermi velocity", "method": {"name": "r²SCAN", "program": "The DFT code and BoltzTraP2 26.3.1", "known_error": "In our tests on 28 metals, its plasma frequencies missed the measured ones by 13% in the median and were mostly too high, most of all in the magnets Fe and FeSn, at 1.7 and 2.6 times the measured."}, "notes": ["BoltzTraP2 interpolated the bands from 564 irreducible k-points. The sums over the Fermi surface are at 300 K, without spin–orbit coupling. The plasma frequency is Drude's, unscreened. All electrons are taken to have one mean free path λ, which isn't calculated. Correlations that make electrons heavier are left out."], "values": {"plasma_frequency_eV": 1.94, "rms_fermi_velocity_1e5_m_per_s": 1.97, "resistivity_times_mean_free_path_1e-16_ohm_m2": 27.6, "lowest_plasma_frequency_eV": 1.18, "highest_plasma_frequency_eV": 2.46, "resistivity_times_mean_free_path_along_best_axis_1e-16_ohm_m2": 18.6, "resistivity_times_mean_free_path_along_worst_axis_1e-16_ohm_m2": 61.8}, "structure": {"cell": {"a": 3.784, "b": 6.887, "c": 6.255}, "sites": [["Ta", "2a", 0, 0.0911, 0], ["Ru", "2a", 0, 0.3181, 0.3809], ["Ru", "2b", 0.5, 0.182, 0.6722], ["Ru", "2b", 0.5, 0.4049, 0.0624], ["P", "2a", 0, 0.3794, 0.7486], ["P", "2b", 0.5, 0.1367, 0.296]], "relaxed_in": "r²SCAN", "starting_structure": "a guess, made by putting other elements into another crystal's structure, and relaxing or resizing it with learned potentials"}, "ground_state": {"method": "r²SCAN", "program": "dft", "energy_above_hull_meV_per_atom": 13, "magnetic_order": "none"}, "notes_on_the_results": {"notes": ["The plasma frequency is 2.46 eV along c, 1.97 along a and 1.18 along b, with a root mean square of 1.94. On their own k-mesh, these sums have 0.51 states per eV and atom at the Fermi level.", "The resistivity times λ is 18.6 × 10⁻¹⁶ Ω m² along c, 25.9 along a and 61.8 along b, with a harmonic mean of 27.6."]}, "run_times": {"this_property": ["r²SCAN single point with band energies, 5 runs (12 atoms, 280 k-points): from 9 s (bands at 90 k-points) to 31 s (bands at 320 k-points) on 16 vCPUs (AMD EPYC), summing to 1.8 min.", "BoltzTraP2, band interpolation and Boltzmann transport, 3 runs (12 atoms, 6 bands): from 4 s (90 irreducible k-points) to 4 s (564 irreducible k-points) on 4 vCPUs (AMD EPYC), summing to 12 s.", "Together these used 29 vCPU-minutes."]}}